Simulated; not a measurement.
{"reaction": "Nb(N(CH3)2)5 + Si2H6 → NbH(N(CH3)2)4 + CH3N(CH3)SiH2SiH3", "what": "Exchange of ligands in the gas: N(CH3)2 on Nb changes places with H on the Si of Si2H6.", "about": "One reaction of two uncharged molecules in the gas. The first is a precursor for atomic layer or chemical vapour deposition, a fragment of one or the product of its earlier exchanges, and the other a co-reactant, etchant, by-product or radical that it may meet. Such reactions run where doses overlap, and are only analogues of those on a surface. The reaction was listed by rule, so the same pair may react faster in another way, and its molecules may never have been made. Each is taken as a monomer, though some, such as BH3 and many of Al's, dimerise. Formulas show which atoms are joined, and no multiple bonds.", "method": {"program": "PySCF 2.15.1, in Gaussian basis sets with density fitting. Elements beyond Kr have scalar-relativistic core potentials, and lighter ones no relativity.", "search": "The learned potential OrbMol-v2 searched each molecule's shapes, conformers and spins. It sought the path from random guesses with the bonds half made, and by drawing the free molecules together, and followed each saddle down on both sides. Isomers of one complex are taken to interconvert freely.", "structures": "The lowest few forms of each molecule and the lowest path's saddles were relaxed in ωB97X-D3(BJ), in def2-TZVP with def2-SVP on C and H. So were that path's intermediates, and the reactants' complex and the deepest one where the potential binds them by over 34 kJ/mol, in one whole spin. That functional also gave the harmonic vibrations (by finite differences), the dipoles, the Mayer bond orders and the Hirshfeld charges, whose free atoms are spherical, spin-restricted Hartree–Fock ones.", "energies": "Single points on those structures in def2-TZVPD, with no counterpoise correction. ωB97M-V is the main method, and each molecule has the spin that is lowest in it. Open shells are unrestricted, and so is a singlet saddle, pair's complex or molecule with a partly filled d shell, where ωB97X-D3(BJ) finds that lower. Those states were tested for stability only in that functional, from which the others start. The d⁰ molecules of Cr, Ru and Os were tested too, unless a doubt says otherwise, but are taken as open shells only where all four functionals prefer that by 8 kJ/mol or more, since exact exchange favours it. Other singlet molecules are restricted and untested. r²SCAN has no exact exchange, and usually puts barriers too low. Spin–orbit coupling is left out, but for the levels of free O, OH and halogen atoms, which are from separate first-order PBE0 runs in our DFT code.", "thermal_terms": "Ideal gases at 1 bar, of rigid rotors with unscaled harmonic vibrations, each in one conformer. The entropy of modes under about 100 cm⁻¹ is damped by Grimme's formula. All the methods share these terms.", "rates": "Transition-state theory from the free reactants over each saddle, with Eckart's tunnelling. That is in series with their meeting, as hard spheres 5 Å across, and with the products' parting, by detailed balance with such a meeting (or for a single product, with its falling apart at kT/h). They're forward rates, in the limit of high pressure, with any complex in a steady state. An error of 10 kJ/mol changes one eightfold at 300 °C. The shared entropies' error can be tenfold too, and isn't in the spread."}, "known_errors": ["Against measurements on small molecules, ωB97M-V missed three of our five marks. Its reaction enthalpies are off by 7 kJ/mol on average (8%) in 27 cases with no transition metal, which passed, and by 20 (24%) in 14 with one, which missed. Its 16 rates of abstraction are off threefold on average, which passed. Its 12 other rates are off twentyfold, and their changes between like cases by 106%, which missed. The worst are its only two of transition metals: Ti(NMe2)4 with NH3 is ten million times too slow, for no known reason, and Fe(CO)4 with H2, which changes spin, 20,000 times too fast. Its 20 activation energies are off by 7 kJ/mol (42%), which missed. In that order CCSD(T), which lacks that Ti case, is off by 6%, 16%, elevenfold, eightfold and 21%. Four more cases have no calculated rate. Nearly all the rates are of silanes and germanes, and none is of Mo, W, Ru, Rh or Ir, nor of an exchange between centres, a silylation, an addition to an oxo or a transfer of O.", "In 47 random cases with a rate, most of them small, a separate search from other random starts gave one over ten times higher in 1 (2%), by 300,000 times, and over ten times lower in 2.", "DFT refines only the potential's lowest saddle for a stage, unless that fails. "], "molecules": {"Nb(N(CH3)2)5": {"spin": "singlet", "reacting_bonds": ["Nb–N 2.03 Å, order 0.93"], "charges_e": ["Nb +0.85"], "dipole_D": 0.55, "symmetry_number": 2}, "Si2H6": {"spin": "singlet", "reacting_bonds": ["Si–H 1.49 Å, order 0.95"], "charges_e": ["Si +0.20"], "dipole_D": 0.0, "symmetry_number": 6}, "NbH(N(CH3)2)4": {"spin": "singlet", "reacting_bonds": ["Nb–H 1.74 Å, order 0.91"], "charges_e": ["Nb +0.76"], "dipole_D": 1.85, "symmetry_number": 1}, "CH3N(CH3)SiH2SiH3": {"spin": "singlet", "reacting_bonds": ["Si–N 1.72 Å, order 1.12"], "charges_e": ["Si +0.26"], "dipole_D": 1.26, "symmetry_number": 1}}, "reaction_enthalpy_at_298_K_kJ_mol": {"ωB97M-V": 17.5, "PW6B95-D3(BJ)": 26.3, "PBE0-D3(BJ)": 15.9, "r²SCAN-D4": 29.2, "range": "13.3 kJ/mol, 60% of their mean size", "signs": "agree"}, "of_which_zero_point_kJ_mol": 0.6, "reaction_entropy_at_298_K_J_mol_K": 60.4, "ωB97M-V_reaction_free_energy_at_1_bar_kJ_mol": {"100 °C": -4.0, "200 °C": -8.4, "300 °C": -12.4, "400 °C": -16.2}, "paths": [{"whole_spin": "singlet", "tries": 272, "path": "The lowest found. A lower one may exist.", "stages": [{"imaginary_mode_cm-1": "108i", "enthalpy_over_the_free_reactants_at_298_K_kJ_mol": {"ωB97M-V": 43.3, "PW6B95-D3(BJ)": 36.7, "PBE0-D3(BJ)": 41.0, "r²SCAN-D4": 50.0, "range": "13.3 kJ/mol, 31% of their mean size", "signs": "agree"}, "of_which_zero_point_kJ_mol": 17.0, "entropy_at_298_K_J_mol_K": -201.2, "parting": ["Nb–N 2.20 Å, order 0.50", "Si–H 1.51 Å, order 0.68"], "forming": ["Nb–H 2.06 Å, order 0.23", "Si–N 2.30 Å, order 0.30"], "other_bonds_between_the_two": ["Nb–Si 3.06 Å, order 0.16"], "charge_on_the_first_reactants_atoms_e": 0.18, "structure_Å": "Nb 0.00 0.00 0.00; C -1.17 -2.35 -1.93; H -2.12 -2.10 -1.45; H -1.15 -3.44 -2.07; H -1.16 -1.89 -2.94; N -0.05 -1.90 -1.11; C 1.18 -2.38 -1.74; H 2.06 -2.07 -1.16; H 1.19 -3.49 -1.81; H 1.29 -2.00 -2.77; C 2.99 -0.17 0.25; H 3.52 0.65 0.78; H 3.67 -1.05 0.26; H 2.84 0.13 -0.79; N 1.73 -0.50 0.90; C 1.97 -0.94 2.27; H 2.57 -1.87 2.29; H 2.54 -0.18 2.84; H 1.03 -1.12 2.80; C -2.90 -0.43 1.11; H -2.35 -0.64 2.04; H -3.50 -1.33 0.86; H -3.61 0.39 1.32; N -2.00 -0.08 0.04; C -2.72 0.40 -1.13; H -3.24 1.36 -0.93; H -2.05 0.56 -1.99; H -3.49 -0.33 -1.45; C 0.46 0.67 -2.96; H -0.11 1.42 -3.54; H -0.05 -0.29 -3.05; H 1.46 0.59 -3.42; N 0.56 1.09 -1.57; C 1.15 2.41 -1.48; H 1.24 2.74 -0.44; H 2.16 2.42 -1.94; H 0.53 3.16 -2.02; C -1.29 2.43 1.45; H -1.06 3.47 1.13; H -1.59 2.49 2.52; H -2.14 2.08 0.87; N -0.12 1.58 1.28; C 0.96 2.14 2.08; H 1.10 3.21 1.85; H 0.73 2.08 3.16; H 1.91 1.63 1.89; Si 1.55 -4.13 0.89; H 1.38 -5.34 0.03; H 1.79 -4.62 2.28; H 2.80 -3.46 0.45; Si -0.43 -2.88 0.93; H -0.46 -1.44 1.39; H -0.80 -3.32 2.34; H -1.62 -3.42 0.24"}], "lowest_complexes_found": [{"what": "the products' complex", "enthalpy_over_the_free_reactants_at_298_K_kJ_mol": {"ωB97M-V": -13.4, "PW6B95-D3(BJ)": -11.5, "PBE0-D3(BJ)": -2.2, "r²SCAN-D4": 10.3, "range": "23.7 kJ/mol, 253% of their mean size", "signs": "differ"}, "entropy_at_298_K_J_mol_K": -200.3, "parting": ["Nb–N 2.57 Å, order 0.22", "Si–H 2.62 Å, order 0.00"], "forming": ["Nb–H 1.78 Å, order 0.81", "Si–N 1.79 Å, order 0.91"], "charge_on_the_first_reactants_atoms_e": 0.1}]}], "rates": {"°C": [100, 200, 300, 400], "log10_rate_constant_cm3_per_molecule_and_s": {"ωB97M-V": [-23.0, -21.6, -20.7, -20.0], "PW6B95-D3(BJ)": [-22.1, -20.9, -20.1, -19.5], "PBE0-D3(BJ)": [-22.7, -21.4, -20.5, -19.8], "r²SCAN-D4": [-24.0, -22.4, -21.3, -20.5], "range": [1.9, 1.5, 1.2, 1.0]}, "ωB97M-V_log10_chance_per_collision": [-13.5, -12.1, -11.2, -10.6], "ωB97M-V_limited_at_300_°C_by": "a saddle", "ωB97M-V_tunnelling_factor_at_the_highest_saddle": [1.0, 1.0, 1.0, 1.0]}, "run_times": ["search over shapes, conformers and spins, with the learned potential OrbMol-v2, 2 runs (38 to 46 atoms): 208 to 304 s each on 16 vCPUs (AMD EPYC).", "ωB97X-D3(BJ) relaxations and vibrations, and single points in four functionals, in PySCF (46 atoms): 6,628 s on 32 vCPUs (AMD EPYC).", "search over shapes, conformers and spins, with the learned potential OrbMol-v2, 2 runs (8 to 16 atoms): 16 to 35 s each on 4 vCPUs (AMD EPYC, Intel Xeon).", "ωB97X-D3(BJ) relaxations and vibrations, and single points in four functionals, in PySCF (8 atoms): 60 s on 4 vCPUs (AMD EPYC).", "ωB97X-D3(BJ) relaxations and vibrations, and single points in four functionals, in PySCF (38 atoms): 10,850 s on 16 vCPUs (AMD EPYC).", "ωB97X-D3(BJ) relaxations and vibrations, and single points in four functionals, in PySCF (16 atoms): 372 s on 8 vCPUs (AMD EPYC).", "search for a reaction's path, with the learned potential OrbMol-v2 (54 atoms): 7,138 s on 16 vCPUs (AMD EPYC).", "ωB97X-D3(BJ) saddle search and vibrations, and single points in four functionals, in PySCF (54 atoms): 19,644 s on 32 vCPUs (AMD EPYC).", "ωB97X-D3(BJ) relaxation of a complex, its vibrations, and single points in four functionals, in PySCF (54 atoms): 20,379 s on 32 vCPUs (AMD EPYC).", "search for a reaction's path, with the learned potential OrbMol-v2 (54 atoms): 11,576 s on 32 vCPUs (AMD EPYC)."]}